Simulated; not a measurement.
{"material": "R3m InSe(0001) on P-3m1 SrMg₂As₂(0001)", "family": "junctions of semiconductors and insulators", "design": {"substrate": "SrMg2As2", "film": "InSe R3m", "fit": 1}, "method": "One abrupt interface between two stoichiometric slabs in vacuum, at 0 K, with the film strained to the substrate. Indices are on the axes of each space group's standard setting. Each crystal was relaxed beforehand in r²SCAN+rVV10 in VASP. The learned potential PET-MAD ranked its faces and endings, and with D3 chose the arrangement, and but for magnetic metals and some other magnets set the film's thinning and inner displacements and each slab's far face, which DFT holds as they are. r²SCAN+rVV10 in our DFT code (PAW, 480 eV, dipole correction) relaxed up to 6 Å on each side of the interface, and the same atoms of each slab alone, for up to three pairs of endings. The values are those of the pair with the highest work of separation less the cost of its two cuts, which is the potential's less what the bare slabs gain in DFT. Band edges are those of the unstrained bulk crystals in HSE06, plus any spin–orbit shift from r²SCAN in VASP, lined up by the atoms' potentials in each slab's middle, and followed to the interface along any field there.", "check_against_measurements": {"summary": "The valence offsets were compared with published measurements on 103 pairs, whatever face was measured, and the conduction offsets on 40, many of them derived from measured gaps. They were 0.91 and 0.93 eV off (root mean square). Half of the valence offsets were within 0.38 eV, but 19 missed by over 1 eV, and the worst by 3.9 eV. Sorted afterwards, those with a face that is said to be made neutral by a partly filled plane, or with a warning of a field, did no better than predicting no change, and those with a gap of over 6 eV were about 1.2 eV off. The work and the dipole are unchecked. About a fifth of the library was added after this comparison: most of its magnets, ordered alloys and semimetals, every crystal of over 24 atoms, and those with Pr, Nd or a noble gas.", "properties": {"valence offset": {"bar": "missed, with a mean error in a change of 0.92 eV, against a bar of 0.35 and 1.76 for predicting no change", "least_change_taken_as_resolved": "0.95 eV"}, "conduction offset": {"bar": "missed, with a mean error in a change of 0.70 eV, against a bar of 0.35 and 1.42 for predicting no change", "least_change_taken_as_resolved": "0.95 eV"}}}, "known_limit": "Our DFT code often warns that a k-mesh, which is shifted off Γ, lacks the crystal's symmetry. For 107 bulk crystals with that warning, the HSE06 gaps were within 0.1 eV of VASP's. Its effect on the slabs is untested.", "warnings": ["Nothing tests how far the two crystals would react in time, or whether this interface could be grown. Other faces, endings or oxygen contents can give very different values."], "caution": "Some of these results are doubtful; see the notes after them.", "substrate": {"formula": "SrMg2As2", "space_group": "P-3m1", "lattice_lengths_A": [4.402, 4.402, 7.389], "face": "(0001)", "cells_in_the_ending": 1, "outer_planes_before_relaxing": "Mg, As at 0.8 Å, Sr at 2.7 Å", "on_the_relaxed_bare_face": "each element's outermost atom lies at a depth of 0.0 Å for Mg, 0.6 Å for As and 2.6 Å for Sr", "hse06_gap_eV": 1.86, "r2scan_rvv10_gap_without_spin_orbit_coupling_eV": 1.7, "spin_orbit_coupling_included": true, "bare_ionisation_energy_eV": 4.19, "bare_electron_affinity_eV": 2.33}, "film": {"formula": "InSe", "space_group": "R3m", "lattice_lengths_A": [4.022, 4.022, 25.297], "face": "(0001)", "cells_in_the_ending": 1, "outer_planes_before_relaxing": "Se, In at 1.3 Å", "on_the_relaxed_bare_face": "each element's outermost atom lies at a depth of 0.0 Å for Se and 1.3 Å for In", "note": "The lattice lengths are the unstrained crystal's, and the bare levels the strained film's.", "hse06_gap_eV": 1.12, "r2scan_rvv10_gap_without_spin_orbit_coupling_eV": 0.8, "spin_orbit_coupling_included": true, "bare_ionisation_energy_eV": 5.61, "bare_electron_affinity_eV": 4.49}, "fit": "9 cells of InSe(0001) on 7 of SrMg₂As₂(0001), with [11-20] along [5-4-10], in 117.5 Å² and 213 atoms; the film is strained by −3.5% and −3.5% in the plane and +2.3% along its normal", "values": {"valence_offset_eV": -1.31, "conduction_offset_eV": -2.05, "work_of_separation_J_per_m2": 0.32, "shortest_distance_across_A": 2.88, "interface_dipole_eV": 0.11, "alignment": "a broken gap (type III), with the lower conduction edge in InSe and the higher valence edge in SrMg₂As₂"}, "standard_errors": {"valence_offset_eV": 0.2, "conduction_offset_eV": 0.2, "interface_dipole_eV": 0.2}, "definitions": {"valence_offset_eV": "The film's valence edge less the substrate's.", "conduction_offset_eV": "The film's conduction edge less the substrate's.", "work_of_separation_J_per_m2": "The energy to part the interface into two relaxed slabs, with the film still strained.", "shortest_distance_across_A": "The shortest distance between an atom of the substrate and one of the film.", "interface_dipole_eV": "How far joining raises the film's levels against the substrate's, from where a common vacuum level puts them.", "standard_errors": "Rough allowances for tied endings, a field in a slab, charge in r²SCAN's bands or a semimetal's gap on the k-mesh. They aren't statistical, and leave out the method's own error."}, "search": ["the learned potential PET-MAD, with D3's dispersion, relaxed 32 placings, and has a work of separation of 0.48 J/m² for this one", "SrMg₂As₂ ends, before relaxing and in one cell of its face, in Mg, As at 0.8 Å, Sr at 2.7 Å", "InSe ends, before relaxing and in one cell of its face, in Se, In at 1.3 Å"], "other_endings": [], "bonding": "shortest distance across 2.88 Å (Se–Mg, the film's atom first); contacts within 1.17 times their covalent radii and 0.7 Å of both atoms' shortest: Se–Mg 1.7 per nm² at 2.88–2.97 Å", "structure": {"cell_A": [[-2.201, 11.437, 0.0], [-8.804, -7.624, 0.0], [0.0, 0.0, 60.48]], "symbols": "Mg As Sr As Mg Mg As Sr As Mg Mg As Sr As Mg Mg As Sr As Mg Mg As Sr As Mg Mg As Sr As Mg Mg As Sr As Mg Mg As Sr As Mg Mg As Sr As Mg Mg As Sr As Mg Mg As Sr As Mg Mg As Sr As Mg Mg As Sr As Mg Mg As Sr As Mg Mg As Sr As Mg Mg As Sr As Mg Mg As Sr As Mg Mg As Sr As Mg Mg As Sr As Mg Mg As Sr As Mg Mg As Sr As Mg Se In In Se Se In In Se Se In In Se Se In In Se Se In In Se Se In In Se Se In In Se Se In In Se Se In In Se Se In In Se Se In In Se Se In In Se Se In In Se Se In In Se Se In In Se Se In In Se Se In In Se Se In In Se Se In In Se Se In In Se Se In In Se Se In In Se Se In In Se Se In In Se Se In In Se Se In In Se Se In In Se", "substrate_atoms": 105, "positions_from_the_learned_potential_A": [[-4.41, -2.54, 7.45], [-6.61, -1.27, 8.04], [-6.6, -3.81, 10.05], [-4.4, -2.54, 11.97], [-6.6, -1.27, 12.77], [-4.4, -2.54, 14.67], [-6.6, -1.27, 15.48], [-6.6, -3.81, 17.42], [-4.4, -2.54, 19.35], [-6.6, -1.27, 20.16], [-4.4, -2.54, 22.06], [-6.6, -1.27, 22.84], [-6.59, -3.82, 24.81], [-4.39, -2.53, 26.73], [-6.6, -1.29, 27.43], [-6.61, 1.27, 7.45], [-8.81, 2.54, 8.04], [-8.8, 0.0, 10.05], [-6.6, 1.27, 11.97], [-8.8, 2.54, 12.77], [-6.6, 1.27, 14.67], [-8.8, 2.54, 15.48], [-8.8, 0.0, 17.42], [-6.6, 1.27, 19.35], [-8.8, 2.54, 20.16], [-6.6, 1.27, 22.06], [-8.8, 2.54, 22.84], [-8.81, -0.02, 24.8], [-6.6, 1.26, 26.71], [-8.8, 2.52, 27.43], [-2.21, 1.27, 7.45], [-4.4, 2.54, 8.04], [-4.4, 0.0, 10.05], [-2.2, 1.27, 11.97], [-4.4, 2.54, 12.77], [-2.2, 1.27, 14.67], [-4.4, 2.54, 15.48], [-4.4, 0.0, 17.42], [-2.2, 1.27, 19.35], [-4.4, 2.54, 20.16], [-2.2, 1.27, 22.06], [-4.4, 2.54, 22.84], [-4.4, -0.0, 24.81], [-2.23, 1.25, 26.72], [-4.44, 2.56, 27.49], [-4.41, 5.09, 7.45], [-6.61, 6.36, 8.04], [-6.6, 3.82, 10.05], [-4.4, 5.08, 11.97], [-6.6, 6.35, 12.77], [-4.4, 5.08, 14.67], [-6.6, 6.35, 15.48], [-6.6, 3.81, 17.42], [-4.4, 5.08, 19.35], [-6.6, 6.35, 20.16], [-4.4, 5.08, 22.06], [-6.6, 6.35, 22.84], [-6.61, 3.82, 24.81], [-4.41, 5.09, 26.7], [-6.58, 6.38, 27.5], [-8.81, 5.09, 7.45], [-8.81, -5.08, 8.04], [-8.8, -7.62, 10.05], [-8.8, 5.08, 11.97], [-8.8, -5.08, 12.77], [-8.8, 5.08, 14.67], [-8.8, -5.08, 15.48], [0.0, 0.0, 17.42], [-8.8, 5.08, 19.35], [-8.8, -5.08, 20.16], [-8.8, 5.08, 22.06], [-8.8, -5.08, 22.85], [-2.2, 11.43, 24.81], [-8.8, 5.09, 26.7], [-8.83, -5.1, 27.42], [-8.81, -2.54, 7.45], [-2.2, 6.36, 8.04], [-2.2, 3.82, 10.05], [-8.8, -2.54, 11.97], [-2.2, 6.35, 12.77], [-8.8, -2.54, 14.67], [-2.2, 6.35, 15.48], [-2.2, 3.81, 17.42], [-8.8, -2.54, 19.35], [-2.2, 6.35, 20.16], [-8.8, -2.54, 22.06], [-2.2, 6.35, 22.84], [-2.22, 3.81, 24.81], [-8.82, -2.56, 26.71], [-2.21, 6.32, 27.5], [-2.21, 8.9, 7.45], [-2.2, -1.27, 8.04], [-4.4, 7.63, 10.05], [-2.2, 8.9, 11.97], [-2.2, -1.27, 12.77], [-2.2, 8.9, 14.67], [-2.2, -1.27, 15.48], [-4.4, 7.62, 17.42], [-2.2, 8.9, 19.35], [-2.2, -1.27, 20.16], [-2.2, 8.9, 22.06], [-2.2, -1.27, 22.84], [-4.4, 7.62, 24.81], [-2.18, 8.86, 26.7], [-2.15, -1.29, 27.49], [-3.14, -2.15, 53.03], [-5.34, -2.57, 51.69], [-5.34, -2.57, 48.91], [-4.6, 5.48, 47.56], [-5.34, -2.57, 44.4], [-6.07, 7.17, 43.06], [-6.07, 7.17, 40.28], [-5.34, -2.57, 38.93], [-6.07, 7.17, 35.78], [-6.07, -4.69, 34.45], [-6.81, -0.85, 31.65], [-6.09, 7.1, 30.28], [-3.87, 1.66, 53.03], [-6.07, 1.24, 51.69], [-6.07, 1.24, 48.91], [-3.14, -2.14, 47.56], [-6.07, 1.24, 44.4], [-4.61, -0.45, 43.06], [-4.6, -0.45, 40.28], [-6.07, 1.24, 38.93], [-4.61, -0.45, 35.78], [-6.81, -0.87, 34.44], [-7.54, 2.89, 31.67], [-4.63, -0.44, 30.24], [-4.61, 5.48, 53.03], [-6.81, 5.05, 51.69], [-6.8, 5.06, 48.91], [-3.87, 1.67, 47.56], [-6.81, 5.05, 44.4], [-5.34, 3.36, 43.06], [-5.34, 3.36, 40.28], [-6.8, 5.06, 38.93], [-5.34, 3.36, 35.78], [-7.54, 2.93, 34.45], [-6.08, -4.73, 31.68], [-5.33, 3.31, 30.25], [-0.2, 0.39, 53.03], [-2.41, -0.03, 51.69], [-2.4, -0.03, 48.91], [-1.67, 8.02, 47.56], [-2.41, -0.03, 44.4], [-3.14, 9.71, 43.06], [-3.14, 9.72, 40.28], [-2.4, -0.03, 38.93], [-3.14, 9.71, 35.78], [-3.14, -2.15, 34.44], [-3.85, 1.65, 31.65], [-3.24, 9.77, 30.28], [-0.94, 4.21, 53.03], [-3.14, 3.78, 51.69], [-3.14, 3.79, 48.91], [-0.2, 0.4, 47.56], [-3.14, 3.78, 44.4], [-1.67, 2.09, 43.06], [-1.67, 2.09, 40.28], [-3.14, 3.79, 38.93], [-1.67, 2.09, 35.78], [-3.87, 1.67, 34.44], [-4.6, 5.42, 31.64], [-1.63, 2.16, 30.3], [-1.67, 8.02, 53.03], [-3.87, 7.6, 51.69], [-3.87, 7.6, 48.91], [-0.93, 4.21, 47.56], [-3.87, 7.6, 44.4], [-2.41, 5.9, 43.06], [-2.4, 5.9, 40.28], [-3.87, 7.6, 38.93], [-2.41, 5.9, 35.78], [-4.6, 5.48, 34.43], [-3.22, -2.15, 31.64], [-2.39, 5.93, 30.3], [-6.07, -4.69, 53.03], [-8.28, -5.11, 51.69], [-8.27, -5.11, 48.91], [-7.54, 2.94, 47.56], [-8.28, -5.11, 44.4], [-9.01, 4.63, 43.06], [-9.01, 4.63, 40.28], [-8.27, -5.11, 38.93], [-9.01, 4.63, 35.78], [-0.21, 0.39, 34.45], [-0.88, 4.25, 31.67], [-9.04, 4.57, 30.34], [-6.81, -0.88, 53.03], [-9.01, -1.3, 51.69], [-9.01, -1.3, 48.91], [-6.07, -4.69, 47.56], [-9.01, -1.3, 44.4], [-7.54, -2.99, 43.06], [-7.54, -2.99, 40.28], [-9.01, -1.3, 38.93], [-7.54, -2.99, 35.78], [-0.94, 4.21, 34.45], [-1.71, 8.08, 31.64], [-7.48, -3.0, 30.27], [-7.54, 2.94, 53.03], [-9.74, 2.51, 51.69], [-9.74, 2.52, 48.91], [-6.8, -0.87, 47.56], [-9.74, 2.51, 44.4], [-8.27, 0.82, 43.06], [-8.27, 0.82, 40.28], [-9.74, 2.52, 38.93], [-8.28, 0.82, 35.78], [-1.68, 8.02, 34.44], [-0.24, 0.41, 31.7], [-8.33, 0.82, 30.24]], "relaxed_positions_A": [[-4.41, -2.54, 7.45], [-6.61, -1.27, 8.04], [-6.6, -3.81, 10.05], [-4.4, -2.54, 11.97], [-6.6, -1.27, 12.77], [-4.4, -2.54, 14.67], [-6.6, -1.27, 15.48], [-6.6, -3.81, 17.42], [-4.4, -2.54, 19.35], [-6.6, -1.27, 20.16], [-4.4, -2.54, 22.06], [-6.6, -1.27, 22.87], [-6.59, -3.81, 24.8], [-4.39, -2.53, 26.79], [-6.6, -1.28, 27.42], [-6.61, 1.27, 7.45], [-8.81, 2.54, 8.04], [-8.8, 0.0, 10.05], [-6.6, 1.27, 11.97], [-8.8, 2.54, 12.77], [-6.6, 1.27, 14.67], [-8.8, 2.54, 15.48], [-8.8, 0.0, 17.42], [-6.6, 1.27, 19.35], [-8.8, 2.54, 20.16], [-6.6, 1.27, 22.06], [-8.8, 2.54, 22.87], [-8.81, -0.01, 24.79], [-6.6, 1.26, 26.79], [-8.8, 2.53, 27.42], [-2.21, 1.27, 7.45], [-4.4, 2.54, 8.04], [-4.4, 0.0, 10.05], [-2.2, 1.27, 11.97], [-4.4, 2.54, 12.77], [-2.2, 1.27, 14.67], [-4.4, 2.54, 15.48], [-4.4, 0.0, 17.42], [-2.2, 1.27, 19.35], [-4.4, 2.54, 20.16], [-2.2, 1.27, 22.06], [-4.4, 2.54, 22.86], [-4.4, 0.0, 24.8], [-2.23, 1.26, 26.79], [-4.43, 2.56, 27.46], [-4.41, 5.09, 7.45], [-6.61, 6.36, 8.04], [-6.6, 3.82, 10.05], [-4.4, 5.08, 11.97], [-6.6, 6.35, 12.77], [-4.4, 5.08, 14.67], [-6.6, 6.35, 15.48], [-6.6, 3.81, 17.42], [-4.4, 5.08, 19.35], [-6.6, 6.35, 20.16], [-4.4, 5.08, 22.06], [-6.6, 6.35, 22.86], [-6.6, 3.82, 24.8], [-4.41, 5.09, 26.78], [-6.59, 6.38, 27.47], [-8.81, 5.09, 7.45], [-8.81, -5.08, 8.04], [-8.8, -7.62, 10.05], [-8.8, 5.08, 11.97], [-8.8, -5.08, 12.77], [-8.8, 5.08, 14.67], [-8.8, -5.08, 15.48], [0.0, 0.0, 17.42], [-8.8, 5.08, 19.35], [-8.8, -5.08, 20.16], [-8.8, 5.08, 22.06], [-8.8, -5.08, 22.87], [-2.2, 11.43, 24.8], [-8.8, 5.09, 26.78], [-8.82, -5.09, 27.41], [-8.81, -2.54, 7.45], [-2.2, 6.36, 8.04], [-2.2, 3.82, 10.05], [-8.8, -2.54, 11.97], [-2.2, 6.35, 12.77], [-8.8, -2.54, 14.67], [-2.2, 6.35, 15.48], [-2.2, 3.81, 17.42], [-8.8, -2.54, 19.35], [-2.2, 6.35, 20.16], [-8.8, -2.54, 22.06], [-2.2, 6.35, 22.86], [-2.21, 3.82, 24.8], [-8.81, -2.55, 26.78], [-2.21, 6.33, 27.49], [-2.21, 8.9, 7.45], [-2.2, -1.27, 8.04], [-4.4, 7.63, 10.05], [-2.2, 8.9, 11.97], [-2.2, -1.27, 12.77], [-2.2, 8.9, 14.67], [-2.2, -1.27, 15.48], [-4.4, 7.62, 17.42], [-2.2, 8.9, 19.35], [-2.2, -1.27, 20.16], [-2.2, 8.9, 22.06], [-2.2, -1.27, 22.87], [-4.4, 7.62, 24.81], [-2.18, 8.87, 26.78], [-2.17, -1.28, 27.46], [-3.14, -2.15, 53.05], [-5.35, -2.57, 51.71], [-5.34, -2.57, 48.93], [-4.61, 5.48, 47.58], [-5.35, -2.57, 44.42], [-6.08, 7.17, 43.08], [-6.08, 7.17, 40.3], [-5.34, -2.57, 38.95], [-6.08, 7.17, 35.8], [-6.08, -4.69, 34.46], [-6.81, -0.86, 31.66], [-6.09, 7.14, 30.3], [-3.88, 1.66, 53.05], [-6.08, 1.24, 51.71], [-6.08, 1.24, 48.93], [-3.14, -2.14, 47.58], [-6.08, 1.24, 44.42], [-4.61, -0.45, 43.08], [-4.61, -0.45, 40.3], [-6.08, 1.24, 38.95], [-4.61, -0.45, 35.8], [-6.81, -0.87, 34.45], [-7.54, 2.9, 31.68], [-4.62, -0.44, 30.27], [-4.61, 5.48, 53.05], [-6.81, 5.05, 51.71], [-6.81, 5.06, 48.93], [-3.88, 1.67, 47.58], [-6.81, 5.05, 44.42], [-5.35, 3.36, 43.08], [-5.34, 3.36, 40.3], [-6.81, 5.06, 38.95], [-5.35, 3.36, 35.8], [-7.54, 2.93, 34.45], [-6.08, -4.7, 31.69], [-5.34, 3.33, 30.28], [-0.21, 0.39, 53.05], [-2.41, -0.03, 51.71], [-2.41, -0.03, 48.93], [-1.67, 8.02, 47.58], [-2.41, -0.03, 44.42], [-3.14, 9.71, 43.08], [-3.14, 9.72, 40.3], [-2.41, -0.03, 38.95], [-3.15, 9.71, 35.8], [-3.15, -2.15, 34.45], [-3.87, 1.66, 31.66], [-3.19, 9.75, 30.3], [-0.94, 4.21, 53.05], [-3.15, 3.78, 51.71], [-3.14, 3.79, 48.93], [-0.21, 0.4, 47.58], [-3.15, 3.78, 44.42], [-1.68, 2.09, 43.08], [-1.67, 2.09, 40.3], [-3.14, 3.79, 38.95], [-1.68, 2.09, 35.8], [-3.87, 1.67, 34.45], [-4.62, 5.45, 31.65], [-1.64, 2.13, 30.31], [-1.68, 8.02, 53.05], [-3.88, 7.6, 51.71], [-3.88, 7.6, 48.93], [-0.94, 4.21, 47.58], [-3.88, 7.6, 44.42], [-2.41, 5.9, 43.08], [-2.41, 5.9, 40.3], [-3.88, 7.6, 38.95], [-2.41, 5.9, 35.8], [-4.61, 5.47, 34.44], [-3.19, -2.13, 31.66], [-2.4, 5.92, 30.33], [-6.08, -4.69, 53.05], [-8.28, -5.11, 51.71], [-8.28, -5.11, 48.93], [-7.54, 2.94, 47.58], [-8.28, -5.11, 44.42], [-9.01, 4.63, 43.08], [-9.01, 4.63, 40.3], [-8.28, -5.11, 38.95], [-9.01, 4.63, 35.8], [-0.21, 0.39, 34.46], [-0.9, 4.22, 31.68], [-9.02, 4.6, 30.34], [-6.81, -0.88, 53.05], [-9.01, -1.3, 51.71], [-9.01, -1.3, 48.93], [-6.08, -4.69, 47.58], [-9.01, -1.3, 44.42], [-7.55, -2.99, 43.08], [-7.54, -2.99, 40.3], [-9.01, -1.3, 38.95], [-7.55, -2.99, 35.8], [-0.94, 4.22, 34.45], [-1.68, 8.06, 31.66], [-7.51, -3.0, 30.29], [-7.55, 2.94, 53.05], [-9.75, 2.51, 51.71], [-9.74, 2.52, 48.93], [-6.81, -0.87, 47.58], [-9.75, 2.51, 44.42], [-8.28, 0.82, 43.08], [-8.28, 0.82, 40.3], [-9.74, 2.52, 38.95], [-8.28, 0.82, 35.8], [-1.68, 8.02, 34.45], [-0.23, 0.41, 31.7], [-8.3, 0.82, 30.27]], "largest_force_eV_per_A": 0.009}, "notes_on_the_results": {"warnings": ["In r²SCAN's narrower gaps the two crystals' bands overlap, so charge that passes between them may make the offsets too small."]}, "run_times": ["structure search with the learned potential PET-MAD and D3 (213 atoms): 151 s on 16 vCPUs (AMD EPYC).", "r²SCAN+rVV10 potentials and edges of a bulk crystal in our DFT code, 2 runs (4 to 5 atoms): 5 to 8 s each on 16 vCPUs (AMD EPYC, Intel Xeon).", "HSE06 band edges of a bulk crystal in our DFT code, 2 runs (4 to 5 atoms): 12 to 13 s each on 16 vCPUs (AMD EPYC).", "r²SCAN+rVV10 relaxation of a slab in our DFT code, 3 runs (105 to 213 atoms): 88 to 1,832 s each on 16 vCPUs (Intel Xeon).", "r²SCAN+rVV10 single point of a slab in our DFT code, 3 runs (105 to 213 atoms): 79 to 319 s each on 16 vCPUs (Intel Xeon)."]}